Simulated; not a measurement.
{"reaction": "MoH3Cl2 + H2 → MoH4Cl + HCl", "what": "Hydrogenolysis in the gas: one H of H2 takes the place of Cl on Mo, and that leaves with the other.", "about": "One reaction of two uncharged molecules in the gas. The first is a precursor for atomic layer or chemical vapour deposition, a fragment of one or the product of its earlier exchanges, and the other a co-reactant, etchant, by-product or radical that it may meet. Such reactions run where doses overlap, and are only analogues of those on a surface. The reaction was listed by rule, so the same pair may react faster in another way, and its molecules may never have been made. Each is taken as a monomer, though some, such as BH3 and many of Al's, dimerise. Formulas show which atoms are joined, and no multiple bonds.", "method": {"program": "PySCF 2.15.1, in Gaussian basis sets with density fitting. Elements beyond Kr have scalar-relativistic core potentials, and lighter ones no relativity.", "search": "The learned potential OrbMol-v2 searched each molecule's shapes, conformers and spins. It sought the path from random guesses with the bonds half made, and by drawing the free molecules together, and followed each saddle down on both sides. Isomers of one complex are taken to interconvert freely.", "structures": "The lowest few forms of each molecule and the lowest path's saddles were relaxed in ωB97X-D3(BJ), in def2-TZVP with def2-SVP on C and H. So were that path's intermediates, and the reactants' complex and the deepest one where the potential binds them by over 34 kJ/mol, in one whole spin. That functional also gave the harmonic vibrations (by finite differences), the dipoles, the Mayer bond orders and the Hirshfeld charges, whose free atoms are spherical, spin-restricted Hartree–Fock ones.", "energies": "Single points on those structures in def2-TZVPD, with no counterpoise correction. ωB97M-V is the main method, and each molecule has the spin that is lowest in it. Open shells are unrestricted, and so is a singlet saddle, pair's complex or molecule with a partly filled d shell, where ωB97X-D3(BJ) finds that lower. Those states were tested for stability only in that functional, from which the others start. The d⁰ molecules of Cr, Ru and Os were tested too, unless a doubt says otherwise, but are taken as open shells only where all four functionals prefer that by 8 kJ/mol or more, since exact exchange favours it. Other singlet molecules are restricted and untested. r²SCAN has no exact exchange, and usually puts barriers too low. Spin–orbit coupling is left out, but for the levels of free O, OH and halogen atoms, which are from separate first-order PBE0 runs in our DFT code.", "CCSD(T)": "On restricted Hartree–Fock orbitals with a frozen core, in def2-TZVPP, plus MP2's change on going to def2-QZVPP. It isn't extrapolated to a complete basis. Transition metals' outer s and p shells, and the d shells of Ga to Br and In to I, are correlated in these valence bases with no counterpoise correction, which overbinds their saddles and complexes (by up to 26 kJ/mol, or 39%, in a few tests in MP2).", "thermal_terms": "Ideal gases at 1 bar, of rigid rotors with unscaled harmonic vibrations, each in one conformer. The entropy of modes under about 100 cm⁻¹ is damped by Grimme's formula. All the methods share these terms.", "rates": "Transition-state theory from the free reactants over each saddle, with Eckart's tunnelling. That is in series with their meeting, as hard spheres 5 Å across, and with the products' parting, by detailed balance with such a meeting (or for a single product, with its falling apart at kT/h). They're forward rates, in the limit of high pressure, with any complex in a steady state. An error of 10 kJ/mol changes one eightfold at 300 °C. The shared entropies' error can be tenfold too, and isn't in the spread."}, "known_errors": ["Against measurements on small molecules, ωB97M-V missed three of our five marks. Its reaction enthalpies are off by 7 kJ/mol on average (8%) in 27 cases with no transition metal, which passed, and by 20 (24%) in 14 with one, which missed. Its 16 rates of abstraction are off threefold on average, which passed. Its 12 other rates are off twentyfold, and their changes between like cases by 106%, which missed. The worst are its only two of transition metals: Ti(NMe2)4 with NH3 is ten million times too slow, for no known reason, and Fe(CO)4 with H2, which changes spin, 20,000 times too fast. Its 20 activation energies are off by 7 kJ/mol (42%), which missed. In that order CCSD(T), which lacks that Ti case, is off by 6%, 16%, elevenfold, eightfold and 21%. Four more cases have no calculated rate. Nearly all the rates are of silanes and germanes, and none is of Mo, W, Ru, Rh or Ir, nor of an exchange between centres, a silylation, an addition to an oxo or a transfer of O.", "In 47 random cases with a rate, most of them small, a separate search from other random starts gave one over ten times higher in 1 (2%), by 300,000 times, and over ten times lower in 2.", "DFT refines only the potential's lowest saddle for a stage, unless that fails. "], "molecules": {"MoH3Cl2": {"spin": "doublet", "reacting_bonds": ["Mo–Cl 2.22 Å, order 1.10"], "charges_e": ["Mo +0.53"], "dipole_D": 0.46, "symmetry_number": 2}, "H2": {"spin": "singlet", "reacting_bonds": ["H–H 0.76 Å, order 1.00"], "dipole_D": 0.0, "symmetry_number": 2}, "MoH4Cl": {"spin": "doublet", "reacting_bonds": ["Mo–H 1.64 Å, order 0.92"], "charges_e": ["Mo +0.52"], "dipole_D": 0.76, "symmetry_number": 1}, "HCl": {"spin": "singlet", "reacting_bonds": ["H–Cl 1.28 Å, order 0.99"], "dipole_D": 1.26, "symmetry_number": 1}}, "reaction_enthalpy_at_298_K_kJ_mol": {"ωB97M-V": 139.1, "PW6B95-D3(BJ)": 147.8, "PBE0-D3(BJ)": 141.8, "r²SCAN-D4": 151.1, "CCSD(T)": 145.8, "range": "12.0 kJ/mol, 8% of their mean size", "signs": "agree"}, "of_which_zero_point_kJ_mol": 4.7, "reaction_entropy_at_298_K_J_mol_K": 24.5, "ωB97M-V_reaction_free_energy_at_1_bar_kJ_mol": {"100 °C": 129.8, "200 °C": 127.4, "300 °C": 125.1, "400 °C": 122.8}, "paths": [{"whole_spin": "doublet", "tries": 192, "path": "The lowest that one search found. A lower one may exist.", "another_search": "Those tries were in two searches, of which the other gave a path that DFT didn't confirm whole.", "stages": [{"no_barrier": "On the potential the free products can fall together into the reactants' complex with no barrier. ωB97X-D3(BJ) single points at 21 places on that approach, from +6 to -163 kJ/mol over those molecules in their lowest spins, show none over 4 kJ/mol, though one between two of them wouldn't show, and that functional and basis tend to bind more than ωB97M-V does."}], "lowest_complexes_found": [{"what": "the products' complex", "enthalpy_over_the_free_reactants_at_298_K_kJ_mol": {"ωB97M-V": 107.4, "PW6B95-D3(BJ)": 114.0, "PBE0-D3(BJ)": 106.5, "r²SCAN-D4": 116.9, "range": "10.4 kJ/mol, 9% of their mean size", "signs": "agree"}, "entropy_at_298_K_J_mol_K": -103.2, "parting": ["Mo–Cl 2.64 Å, order 0.38", "H–H 2.45 Å, order 0.00"], "forming": ["Mo–H 1.68 Å, order 0.97", "H–Cl 1.28 Å, order 0.95"], "charge_on_the_first_reactants_atoms_e": -0.03, "spin_on_them": 1.0}]}], "rates": {"no_saddle": "The methods enter only by the reaction's free energy, so their agreement says nothing of the rate's error.", "°C": [100, 200, 300, 400], "log10_rate_constant_cm3_per_molecule_and_s": {"ωB97M-V": [-27.6, -23.4, -20.7, -18.8], "PW6B95-D3(BJ)": [-28.8, -24.4, -21.5, -19.5], "PBE0-D3(BJ)": [-27.9, -23.7, -20.9, -19.0], "r²SCAN-D4": [-29.2, -24.7, -21.8, -19.7], "CCSD(T)": [-28.5, -24.1, -21.3, -19.3], "range": [1.6, 1.3, 1.1, 0.9]}, "ωB97M-V_log10_chance_per_collision": [-18.8, -14.6, -12.0, -10.1], "ωB97M-V_limited_at_300_°C_by": "the products' parting, so this is only a ceiling, and the need to line up can make the real rate far lower"}, "run_times": ["search over shapes, conformers and spins, with the learned potential OrbMol-v2, 4 runs (2 to 6 atoms): 10 to 36 s each on 4 vCPUs (AMD EPYC, Intel Xeon).", "ωB97X-D3(BJ) relaxations and vibrations, and single points in four functionals, in PySCF, 4 runs (6 atoms): 419 to 592 s each on 16 vCPUs (AMD EPYC, Intel Xeon).", "search for forms with the ligands in other places, with the learned potential OrbMol-v2, 2 runs (6 atoms): 21 to 27 s each on 4 vCPUs (AMD EPYC).", "ωB97X-D3(BJ) relaxations and vibrations, and single points in four functionals, in PySCF, 2 runs (2 atoms): 8 s each on 4 vCPUs (AMD EPYC).", "search for a reaction's path, with the learned potential OrbMol-v2, 2 runs (8 atoms): 104 to 169 s each on 16 vCPUs (Intel Xeon).", "ωB97X-D3(BJ) saddle search and vibrations, and single points in four functionals, in PySCF (8 atoms): 4,900 s on 4 vCPUs (AMD EPYC).", "ωB97X-D3(BJ) relaxation of a complex, its vibrations, and single points in four functionals, in PySCF, 2 runs (8 atoms): 533 to 540 s each on 4 vCPUs (AMD EPYC).", "ωB97X-D3(BJ) single points along a path, in PySCF (8 atoms): 639 s on 4 vCPUs (AMD EPYC).", "CCSD(T) in a triple-zeta basis, and MP2 in that and a quadruple-zeta one, in PySCF, 2 runs (6 atoms): 306 to 633 s each on 8 vCPUs (AMD EPYC).", "CCSD(T) in a triple-zeta basis, and MP2 in that and a quadruple-zeta one, in PySCF, 2 runs (2 atoms): 4 s each on 4 vCPUs (AMD EPYC)."]}